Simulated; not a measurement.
{"formula": "Fr4BiBr", "space_group": "C2/c", "property": "orbital make-up of the electronic states", "method": {"name": "r²SCAN+rVV10, with Löwdin's projections of the states", "program": "our DFT code", "known_error": "In our tests on 61 crystals, our DFT code and VASP agreed within 0.05 eV on a centre and 1 point on a share nine times in ten, but another choice of orbitals often changes a share by 10 to 60% of itself, and typically moves a centre by 0.1 eV, or by 0.3 for an early metal's d and 0.7 for a metal's p."}, "notes": ["Our DFT code projects the states on free atoms' orbitals, made orthogonal by Löwdin's method, and our own script averages over energy, so counts and shares are approximate.", "A shell's centre is the mean energy of the middle 80% of its filled states, over all its element's atoms, and its marks are the means around their 10% and 90% points. Its count includes its share of the bonds, so a formally empty shell has one too.", "Energies are from the Fermi level, and states are counted down to −17 eV. A shell may have gaps between its marks, so its centre is a mean and needn't be a level. Weight in a distant band can pull a mark far out, and the centre too.", "Densities of states are of both spins, and are converged to about 5%, except beside narrow peaks and in dips. Those at the Fermi level are averaged over about 0.1 eV, so beside a steep edge they take in its tail.", "The empty d shell of Fr isn't projected on, though those of Ca, Sr and Ba are. So the other atoms' figures take in part of that weight, and can read up to about a fifth higher than they would beside one of those three.", "The rest of the states lies in shells that aren't named, such as most elements' outer s, or in no orbital, as between the atoms. Most metals' empty p shells aren't projected on, so their neighbours' counts and shares take in part of that weight.", "These states are calculated without spin–orbit coupling, which would split Bi 6p and Br 4p.", "The remaining notes are on the crystal's structure and ground state.", "Nearly all the compounds of Fr from which the hull is built are copies of like elements' compounds, so a missing competing phase is likelier than usual."], "caution": "Some of these results are doubtful; see the notes after them.", "values": {"filled_shells": {"Bi 6s": {"electrons_per_atom": 1.9, "centre_eV": -9.07, "lower_mark_eV": -9.8, "upper_mark_eV": -8.3}, "Bi 6p": {"electrons_per_atom": 4.6, "centre_eV": -0.34, "lower_mark_eV": -0.8, "upper_mark_eV": -0.1}, "Br 4p": {"electrons_per_atom": 5.8, "centre_eV": -4.04, "lower_mark_eV": -4.5, "upper_mark_eV": -3.5}}, "states_at_the_fermi_level_per_eV_per_atom": 0.031, "mean_states_per_eV_per_atom_in_ranges_from_the_fermi_level": {"−1.5 to 0 eV": 0.67, "−0.3 to 0 eV": 1.48, "0 to 0.3 eV": 0.008, "0 to 1.5 eV": 0.18}, "shares_at_the_fermi_level_percent": {"Bi 6p": 88, "the rest": 12}, "states_at_the_fermi_level_per_eV_per_atom_of_its_element": {"Bi 6s": 0.0, "Bi 6p": 0.16, "Br 4p": 0.0}}, "structure": {"cell": {"a": 11.153, "b": 16.873, "c": 7.788, "beta": 115.61}, "sites": [["Fr", "8f", 0.12, 0.1744, 0.086], ["Fr", "8f", 0.1984, 0.4346, 0.3129], ["Bi", "4e", 0, 0.6367, 0.25], ["Br", "4e", 0, -0.0061, 0.25]], "relaxed_in": "r²SCAN+rVV10", "starting_structure": "a guess, made by putting other elements into a known structure and scaling its cell"}, "ground_state": {"method": "r²SCAN+rVV10", "program": "our DFT code", "energy_above_hull_meV_per_atom": 46, "magnetic_order": "none"}, "notes_on_the_results": {"notes": ["Averaged over about 0.1 eV, the curve that gives the ranges' means has 0.663 at its own Fermi level, so the figures at the Fermi level depend much on how the states are smeared and sampled.", "Within 1.5 eV of the Fermi level the density of states, per eV and atom and averaged over about 0.1 eV, is highest (1.54) at −0.15 eV. It stays above half of that from −0.72 to −0.03 eV. Unaveraged, it is under 0.002, as in a gap or a very light band, from about −3.11 to −0.91 eV.", "The remaining notes are on the crystal's structure and ground state.", "The crystal's relaxation moved far from the starting structure.", "The ground state's bands, in r²SCAN+rVV10, touch or overlap only slightly, and that functional can close a real gap.", "Spin–orbit coupling takes the ground state's density of states at the Fermi level from 0.03 to 0.00 per eV per atom."]}, "run_times": {"this_property": ["Our DFT code, r²SCAN+rVV10 single point with density of states (12 atoms, 80 k-points, 640-point k-mesh for the density of states): 3.7 min on 16 vCPUs (Intel Xeon)."]}}